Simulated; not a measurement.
{"formula": "Fr4Ca3Br10", "space_group": "I4/mmm", "property": "effective masses", "method": {"name": "r²SCAN+rVV10 without spin–orbit coupling or phonons, as the bare bands' conductivity masses, averaged over each edge's carriers at 300 K", "program": "The DFT code and BoltzTraP2 26.3.1"}, "notes": ["A carrier's mass is the harmonic mean over directions.", "The distance to the next band is the least at one k-point, among the states within 0.1 eV of the edge.", "Spin–orbit coupling on its heavy atoms can change the masses markedly.", "Coordinates of k are in the reciprocal axes of the conventional cell.", "The remaining notes are on the crystal's structure and ground state.", "Nearly all the compounds of Fr from which the hull is built are copies of like elements' compounds, so a missing competing phase is likelier than usual.", "The gap of a halide in r²SCAN+rVV10 is typically 25 to 35% too narrow, by our tests."], "caution": "Some of these results are doubtful; see the notes after them.", "values": {"electron_mass_mₑ": 0.4, "electron_masses_by_direction_mₑ": {"in the ab plane": 0.36, "along c": 0.53}, "electron_density_of_states_mass_mₑ": 0.38, "effective_density_of_conduction_states_at_300_K_per_cm3": 5.9e+18, "conduction_bottom_at": "Γ", "distance_to_the_next_conduction_band_eV": 0.38, "hole_mass_mₑ": 4.2, "hole_masses_by_direction_mₑ": {"in the ab plane": 2.9, "along c": 40}, "hole_density_of_states_mass_mₑ": 8.7, "effective_density_of_valence_states_at_300_K_per_cm3": 6.4e+20, "valence_top_at": "zone-boundary point k = (0.5, 0.5, 0)", "distance_to_the_next_valence_band_eV": 0.0}, "structure": {"cell": {"a": 5.663, "c": 40.749}, "sites": [["Fr", "4e", 0, 0, 0.2993], ["Fr", "4e", 0, 0, 0.4317], ["Ca", "2a", 0, 0, 0], ["Ca", "4e", 0, 0, 0.1403], ["Br", "4c", 0, 0.5, 0], ["Br", "4e", 0, 0, 0.0698], ["Br", "4e", 0, 0, 0.21], ["Br", "8g", 0, 0.5, 0.1373]], "relaxed_in": "r²SCAN+rVV10", "starting_structure": "a guess, made by putting other elements into another crystal's structure, with its cell estimated from like compounds, by learned potentials and a fit to DFT's volumes"}, "ground_state": {"method": "r²SCAN+rVV10", "program": "dft", "energy_above_hull_meV_per_atom": 2, "magnetic_order": "none"}, "notes_on_the_results": {"on_the_method": {"known_error": "We have no test on bands as narrow as its holes', whose masses depend strongly on the functional, and whose real carriers often hop as small polarons, while in our tests the electrons' masses of 12 semiconductors were 8% off HSE06's."}}, "run_times": {"this_property": ["r²SCAN+rVV10 single point with band energies, 6 runs (17 atoms, 25 k-points): from 23 s (bands at 15 k-points) to 2.1 min (bands at 320 k-points) on 16 vCPUs (Intel Xeon), summing to 7.6 min.", "r²SCAN+rVV10 single point with band energies (17 atoms, 25 k-points, bands at 1 k-point): 60 s on 4 vCPUs (Intel Xeon).", "BoltzTraP2, band interpolation and Boltzmann transport (17 atoms, 14 bands, 337 irreducible k-points): 6 s on 4 vCPUs (AMD EPYC).", "Together these used 2.1 vCPU-hours."]}}